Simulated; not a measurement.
{"series": "The (110) films of RhAl (CsCl type)", "what_changes": "the thickness", "about": "These values are gathered from the members' own records, and the series may have further members that aren't given here. A pair of members is compared in the methods that have both. The methods disagree on it if two put it in opposite orders, each by more than any stated margin, and it's otherwise too close to tell if one is within that margin. Signs are counted likewise. A percentage is null where the mean size is within the margin. Agreement between methods doesn't show that they're right.", "quantities": [{"quantity": "the ballistic conductance per area along [001], in 1/(fΩ m²)", "methods_and_checks": [{"for": ["0.21 nm, of AlRh"], "about": "Plane-wave DFT in VASP, for perfect, free-standing cuts through the crystal, relaxed in r²SCAN in their shortest repeat, and scaled to each other method's lattice. Sizes are nominal. The ballistic conductance counts the open channels at 300 K, and isn't a resistivity. It hasn't been checked against measurements."}, {"for": ["0.42 nm, of Al2Rh2", "0.63 nm, of Al3Rh3", "0.84 nm, of Al4Rh4", "1.05 nm, of Al5Rh5", "1.47 nm, of Al7Rh7", "1.89 nm, of Al9Rh9", "2.32 nm, of Al11Rh11", "2.95 nm, of Al14Rh14", "4.00 nm, of Al19Rh19", "5.05 nm, of Al24Rh24"], "about": "Plane-wave DFT in VASP, for perfect, free-standing cuts through the crystal, relaxed in r²SCAN in their shortest repeat, and scaled to each other method's lattice. PBEsol+SOC has spin–orbit coupling. Sizes are nominal. The ballistic conductance counts the open channels at 300 K, and isn't a resistivity. It hasn't been checked against measurements."}], "members": [{"member": "0.21 nm, of AlRh", "note": "It has moments in r²SCAN, unlike the bulk in these runs. r²SCAN tends to overestimate a metal's moments, so they may be too large or spurious.", "r²SCAN": 1.03, "PBEsol": 1.46, "RPBE": 1.39}, {"member": "0.42 nm, of Al2Rh2", "r²SCAN": 0.876, "PBEsol": 0.875, "RPBE": 0.827, "PBEsol+SOC": 0.867}, {"member": "0.63 nm, of Al3Rh3", "r²SCAN": 0.83, "PBEsol": 0.844, "RPBE": 0.795, "PBEsol+SOC": 0.826}, {"member": "0.84 nm, of Al4Rh4", "r²SCAN": 0.71, "PBEsol": 0.743, "RPBE": 0.696, "PBEsol+SOC": 0.74}, {"member": "1.05 nm, of Al5Rh5", "r²SCAN": 0.664, "PBEsol": 0.674, "RPBE": 0.654, "PBEsol+SOC": 0.674}, {"member": "1.47 nm, of Al7Rh7", "r²SCAN": 0.579, "PBEsol": 0.588, "RPBE": 0.572, "PBEsol+SOC": 0.583}, {"member": "1.89 nm, of Al9Rh9", "r²SCAN": 0.525, "PBEsol": 0.541, "RPBE": 0.531, "PBEsol+SOC": 0.536}, {"member": "2.32 nm, of Al11Rh11", "r²SCAN": 0.511, "PBEsol": 0.515, "RPBE": 0.505, "PBEsol+SOC": 0.51}, {"member": "2.95 nm, of Al14Rh14", "r²SCAN": 0.49, "PBEsol": 0.505, "RPBE": 0.495, "PBEsol+SOC": 0.502}, {"member": "4.00 nm, of Al19Rh19", "r²SCAN": 0.474, "PBEsol": 0.486, "RPBE": 0.487, "PBEsol+SOC": 0.483}, {"member": "5.05 nm, of Al24Rh24", "r²SCAN": 0.47, "PBEsol": 0.484, "RPBE": 0.479, "PBEsol+SOC": 0.479}], "agreement": {"margin": 0.01, "all methods": {"on_each_member's_sign": {"agree": 11, "disagree": 0}, "on_each_pair's_order": {"agree": 52, "disagree": 0, "too_close_to_tell": 3}}, "PBEsol against r²SCAN": {"on_each_member's_sign": {"agree": 11, "disagree": 0}, "on_each_pair's_order": {"agree": 53, "disagree": 0, "too_close_to_tell": 2}, "mean_difference": 0.0505, "mean_absolute_difference_as_percent_of_the_mean_size": 7.8, "mean_absolute_difference_in_changes_between_members_as_percent_of_their_mean_size": 38.6}, "RPBE against r²SCAN": {"on_each_member's_sign": {"agree": 11, "disagree": 0}, "on_each_pair's_order": {"agree": 52, "disagree": 0, "too_close_to_tell": 3}, "mean_difference": 0.0247, "mean_absolute_difference_as_percent_of_the_mean_size": 7.2, "mean_absolute_difference_in_changes_between_members_as_percent_of_their_mean_size": 39.4}, "PBEsol+SOC against r²SCAN": {"on_each_member's_sign": {"agree": 10, "disagree": 0}, "on_each_pair's_order": {"agree": 43, "disagree": 0, "too_close_to_tell": 2}, "mean_difference": 0.0071, "mean_absolute_difference_as_percent_of_the_mean_size": 1.6, "mean_absolute_difference_in_changes_between_members_as_percent_of_their_mean_size": 7.0}}}, {"quantity": "the ballistic conductance per area along [1-10], in 1/(fΩ m²)", "methods_and_checks": [{"for": ["0.21 nm, of AlRh"], "about": "Plane-wave DFT in VASP, for perfect, free-standing cuts through the crystal, relaxed in r²SCAN in their shortest repeat, and scaled to each other method's lattice. Sizes are nominal. The ballistic conductance counts the open channels at 300 K, and isn't a resistivity. It hasn't been checked against measurements."}, {"for": ["0.42 nm, of Al2Rh2", "0.63 nm, of Al3Rh3", "0.84 nm, of Al4Rh4", "1.05 nm, of Al5Rh5", "1.47 nm, of Al7Rh7", "1.89 nm, of Al9Rh9", "2.32 nm, of Al11Rh11", "2.95 nm, of Al14Rh14", "4.00 nm, of Al19Rh19", "5.05 nm, of Al24Rh24"], "about": "Plane-wave DFT in VASP, for perfect, free-standing cuts through the crystal, relaxed in r²SCAN in their shortest repeat, and scaled to each other method's lattice. PBEsol+SOC has spin–orbit coupling. Sizes are nominal. The ballistic conductance counts the open channels at 300 K, and isn't a resistivity. It hasn't been checked against measurements."}], "members": [{"member": "0.21 nm, of AlRh", "note": "It has moments in r²SCAN, unlike the bulk in these runs. r²SCAN tends to overestimate a metal's moments, so they may be too large or spurious.", "r²SCAN": 1.02, "PBEsol": 1.25, "RPBE": 1.16}, {"member": "0.42 nm, of Al2Rh2", "r²SCAN": 1.03, "PBEsol": 1.04, "RPBE": 0.987, "PBEsol+SOC": 0.96}, {"member": "0.63 nm, of Al3Rh3", "r²SCAN": 0.649, "PBEsol": 0.672, "RPBE": 0.662, "PBEsol+SOC": 0.618}, {"member": "0.84 nm, of Al4Rh4", "r²SCAN": 0.443, "PBEsol": 0.438, "RPBE": 0.437, "PBEsol+SOC": 0.393}, {"member": "1.05 nm, of Al5Rh5", "r²SCAN": 0.387, "PBEsol": 0.389, "RPBE": 0.383, "PBEsol+SOC": 0.356}, {"member": "1.47 nm, of Al7Rh7", "r²SCAN": 0.351, "PBEsol": 0.353, "RPBE": 0.347, "PBEsol+SOC": 0.333}, {"member": "1.89 nm, of Al9Rh9", "r²SCAN": 0.335, "PBEsol": 0.333, "RPBE": 0.337, "PBEsol+SOC": 0.326}, {"member": "2.32 nm, of Al11Rh11", "r²SCAN": 0.354, "PBEsol": 0.355, "RPBE": 0.354, "PBEsol+SOC": 0.348}, {"member": "2.95 nm, of Al14Rh14", "r²SCAN": 0.358, "PBEsol": 0.367, "RPBE": 0.364, "PBEsol+SOC": 0.362}, {"member": "4.00 nm, of Al19Rh19", "r²SCAN": 0.359, "PBEsol": 0.368, "RPBE": 0.364, "PBEsol+SOC": 0.363}, {"member": "5.05 nm, of Al24Rh24", "r²SCAN": 0.37, "PBEsol": 0.379, "RPBE": 0.376, "PBEsol+SOC": 0.374}], "agreement": {"margin": 0.01, "all methods": {"on_each_member's_sign": {"agree": 11, "disagree": 0}, "on_each_pair's_order": {"agree": 43, "disagree": 1, "too_close_to_tell": 11}}, "PBEsol against r²SCAN": {"on_each_member's_sign": {"agree": 11, "disagree": 0}, "on_each_pair's_order": {"agree": 47, "disagree": 0, "too_close_to_tell": 8}, "mean_difference": 0.0262, "mean_absolute_difference_as_percent_of_the_mean_size": 5.3, "mean_absolute_difference_in_changes_between_members_as_percent_of_their_mean_size": 18.3}, "RPBE against r²SCAN": {"on_each_member's_sign": {"agree": 11, "disagree": 0}, "on_each_pair's_order": {"agree": 46, "disagree": 0, "too_close_to_tell": 9}, "mean_difference": 0.0105, "mean_absolute_difference_as_percent_of_the_mean_size": 4.0, "mean_absolute_difference_in_changes_between_members_as_percent_of_their_mean_size": 14.5}, "PBEsol+SOC against r²SCAN": {"on_each_member's_sign": {"agree": 10, "disagree": 0}, "on_each_pair's_order": {"agree": 34, "disagree": 1, "too_close_to_tell": 10}, "mean_difference": -0.0203, "mean_absolute_difference_as_percent_of_the_mean_size": 4.9, "mean_absolute_difference_in_changes_between_members_as_percent_of_their_mean_size": 14.7}}}, {"quantity": "the excess energy over the bulk and any surplus element, for the nominal surface, as a mean of both faces, in J/m²", "methods_and_checks": [{"for": ["0.21 nm, of AlRh"], "about": "Plane-wave DFT in VASP, for perfect, free-standing cuts through the crystal, relaxed in r²SCAN in their shortest repeat, and scaled to each other method's lattice. Sizes are nominal. The ballistic conductance counts the open channels at 300 K, and isn't a resistivity. It hasn't been checked against measurements."}, {"for": ["0.42 nm, of Al2Rh2", "0.63 nm, of Al3Rh3", "0.84 nm, of Al4Rh4", "1.05 nm, of Al5Rh5", "1.47 nm, of Al7Rh7", "1.89 nm, of Al9Rh9", "2.32 nm, of Al11Rh11", "2.95 nm, of Al14Rh14", "4.00 nm, of Al19Rh19", "5.05 nm, of Al24Rh24"], "about": "Plane-wave DFT in VASP, for perfect, free-standing cuts through the crystal, relaxed in r²SCAN in their shortest repeat, and scaled to each other method's lattice. PBEsol+SOC has spin–orbit coupling. Sizes are nominal. The ballistic conductance counts the open channels at 300 K, and isn't a resistivity. It hasn't been checked against measurements."}], "members": [{"member": "0.21 nm, of AlRh", "note": "It has moments in r²SCAN, unlike the bulk in these runs. r²SCAN tends to overestimate a metal's moments, so they may be too large or spurious.", "r²SCAN": 2.19, "PBEsol": 2.27, "RPBE": 1.8}, {"member": "0.42 nm, of Al2Rh2", "r²SCAN": 2.18, "PBEsol": 2.24, "RPBE": 1.79}, {"member": "0.63 nm, of Al3Rh3", "r²SCAN": 2.06, "PBEsol": 2.12, "RPBE": 1.68}, {"member": "0.84 nm, of Al4Rh4", "r²SCAN": 2.04, "PBEsol": 2.1, "RPBE": 1.66}, {"member": "1.05 nm, of Al5Rh5", "r²SCAN": 2.01, "PBEsol": 2.07, "RPBE": 1.64}, {"member": "1.47 nm, of Al7Rh7", "r²SCAN": 1.97, "PBEsol": 2.03, "RPBE": 1.6}, {"member": "1.89 nm, of Al9Rh9", "r²SCAN": 1.97, "PBEsol": 2.02, "RPBE": 1.6}, {"member": "2.32 nm, of Al11Rh11", "r²SCAN": 1.96, "PBEsol": 2.02, "RPBE": 1.6}, {"member": "2.95 nm, of Al14Rh14", "r²SCAN": 1.96, "PBEsol": 2.01, "RPBE": 1.59}, {"member": "4.00 nm, of Al19Rh19", "r²SCAN": 1.96, "PBEsol": 2.01, "RPBE": 1.6}, {"member": "5.05 nm, of Al24Rh24", "r²SCAN": 1.96, "PBEsol": 2.01, "RPBE": 1.59}], "agreement": {"margin": 0.03, "all methods": {"on_each_member's_sign": {"agree": 11, "disagree": 0}, "on_each_pair's_order": {"agree": 37, "disagree": 0, "too_close_to_tell": 18}}, "PBEsol against r²SCAN": {"on_each_member's_sign": {"agree": 11, "disagree": 0}, "on_each_pair's_order": {"agree": 37, "disagree": 0, "too_close_to_tell": 18}, "mean_difference": 0.0582, "mean_absolute_difference_as_percent_of_the_mean_size": 2.9, "mean_absolute_difference_in_changes_between_members_as_percent_of_their_mean_size": 9.5}, "RPBE against r²SCAN": {"on_each_member's_sign": {"agree": 11, "disagree": 0}, "on_each_pair's_order": {"agree": 37, "disagree": 0, "too_close_to_tell": 18}, "mean_difference": -0.374, "mean_absolute_difference_as_percent_of_the_mean_size": 18.5, "mean_absolute_difference_in_changes_between_members_as_percent_of_their_mean_size": 12.6}}}]}